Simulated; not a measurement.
{"series": "The ideal strength of tetragonal crystals in shear on (0 1 1) along [1 0 0]", "what_changes": "the crystal", "about": "These values are gathered from the members' own records, and the series may have further members that aren't given here. A pair of members is compared in the methods that have both. The methods disagree on it if two put it in opposite orders, each by more than any stated margin, and it's otherwise too close to tell if one is within that margin. Signs are counted likewise. A percentage is null where the mean size is within the margin. Agreement between methods doesn't show that they're right.", "quantities": [{"quantity": "the peak stress, in GPa", "methods_and_checks": ["The ideal strength is the first peak of the true stress against the engineering strain, along a path that keeps the cell's periodicity and the symmetry that the load leaves. It is an upper bound for a crystal with no defects, and real ones usually fail far below it. Each functional followed its own path in VASP 6.6.1 (a patched build), but any value of HSE06's is an estimate from a single point. On the cases calculated so far, the main method missed its check against published measurements, most of them taken from abstracts or at second hand: a crystal's lowest limit in shear differed from the stress at an indenter's first pop-in by 38% (1.9 GPa) at the median of 22 crystals, and was the higher in 12, and the order was right in 83% of the pairs whose measurements differ by over 30%."], "members": [{"member": "tetragonal ZrO2", "note": "In RPBE there is no peak. The crystal gave way before a strain of 0.35%, so it has no strength under this load that could be resolved.", "r2SCAN": 1.45, "PBEsol": 1.85, "HSE06": 1.06}, {"member": "tetragonal HfO2", "note": "In RPBE there is no peak. The crystal gave way before a strain of 0.35%, so it has no strength under this load that could be resolved.", "r2SCAN": 1.0, "PBEsol": 1.42, "HSE06": 0.73}], "agreement": {"margin": 0.2, "all methods": {"on_each_member's_sign": {"agree": 2, "disagree": 0}, "on_each_pair's_order": {"agree": 1, "disagree": 0}}, "PBEsol against r2SCAN": {"on_each_member's_sign": {"agree": 2, "disagree": 0}, "on_each_pair's_order": {"agree": 1, "disagree": 0}, "mean_difference": 0.41, "mean_absolute_difference_as_percent_of_the_mean_size": 33.5, "mean_absolute_difference_in_changes_between_members_as_percent_of_their_mean_size": 4.4}, "HSE06 against r2SCAN": {"on_each_member's_sign": {"agree": 2, "disagree": 0}, "on_each_pair's_order": {"agree": 1, "disagree": 0}, "mean_difference": -0.33, "mean_absolute_difference_as_percent_of_the_mean_size": 26.9, "mean_absolute_difference_in_changes_between_members_as_percent_of_their_mean_size": 26.7}}}, {"quantity": "the strain at the peak, in per cent", "methods_and_checks": ["The ideal strength is the first peak of the true stress against the engineering strain, along a path that keeps the cell's periodicity and the symmetry that the load leaves. It is an upper bound for a crystal with no defects, and real ones usually fail far below it. Each functional followed its own path in VASP 6.6.1 (a patched build), but any value of HSE06's is an estimate from a single point. On the cases calculated so far, the main method missed its check against published measurements, most of them taken from abstracts or at second hand: a crystal's lowest limit in shear differed from the stress at an indenter's first pop-in by 38% (1.9 GPa) at the median of 22 crystals, and was the higher in 12, and the order was right in 83% of the pairs whose measurements differ by over 30%."], "members": [{"member": "tetragonal ZrO2", "note": "In RPBE there is no peak. The crystal gave way before a strain of 0.35%, so it has no strength under this load that could be resolved.", "r2SCAN": 3.5, "PBEsol": 3.5}, {"member": "tetragonal HfO2", "note": "In RPBE there is no peak. The crystal gave way before a strain of 0.35%, so it has no strength under this load that could be resolved.", "r2SCAN": 2.4, "PBEsol": 3.0}], "agreement": {"margin": 2.0, "PBEsol against r2SCAN": {"on_each_member's_sign": {"agree": 2, "disagree": 0}, "on_each_pair's_order": {"agree": 0, "disagree": 0, "too_close_to_tell": 1}, "mean_difference": 0.3, "mean_absolute_difference_as_percent_of_the_mean_size": 10.2, "mean_absolute_difference_in_changes_between_members_as_percent_of_their_mean_size": null}}}]}